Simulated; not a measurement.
{"series": "Interstitials diffusing along the Σ9 (221)[1-10] symmetric tilt boundary of RuAl (CsCl type)", "what_changes": "the moving element", "about": "These values are gathered from the members' own records, and the series may have further members that aren't given here. A pair of members is compared in the methods that have both. The methods disagree on it if two put it in opposite orders, each by more than any stated margin, and it's otherwise too close to tell if one is within that margin. Signs are counted likewise. A percentage is null where the mean size is within the margin. Agreement between methods doesn't show that they're right.", "quantities": [{"quantity": "migration barrier in the easiest direction, in eV", "methods_and_checks": ["r²SCAN forms and saddles in the DFT code, from a learned potential's search, with the other methods as single points on those structures, scaled to their own lattices. They're at 0 K, with one defect in a small periodic cell. Each migration barrier counts from the lowest state in its own cell, so a boundary that binds the mover can have a higher one than the crystal and still carry more. A migration barrier leaves out the cost of forming the defect. Antisites weren't sought beside a guest, while one of the host's own defects stands for any small group that was found with that atom less or more. Too few measurements could be compared to pass or fail our migration barriers in conducting compounds. The mean error of r²SCAN was 1.56 eV for 3 loosely measured activation energies of guests in films of TiN (205% of their size, with all of ours too high). Such measurements disagree widely, and a film may have open gaps between its grains."], "members": [{"member": "H as an interstitial", "r²SCAN": 0.42, "PBEsol": 0.4, "RPBE": 0.36}, {"member": "B as an interstitial", "note": "For B as an interstitial, at the boundary: its lowest form also has Al of the clean cell over 0.7 Å from any site, as when the guest pushes an atom aside or takes its place.", "r²SCAN": 1.96, "PBEsol": 2.06, "RPBE": 1.77}, {"member": "C as an interstitial", "r²SCAN": 1.34, "PBEsol": 1.42, "RPBE": 1.18}, {"member": "N as an interstitial", "r²SCAN": 1.48, "PBEsol": 1.44, "RPBE": 1.27}, {"member": "O as an interstitial", "r²SCAN": 1.9, "PBEsol": 1.78, "RPBE": 1.63}, {"member": "F as an interstitial", "r²SCAN": 2.2, "PBEsol": 2.21, "RPBE": 2.08}, {"member": "the Al interstitial", "note": "In the perfect crystal its lowest form is Al on Ru and what that has displaced, which in r²SCAN is 0.44 eV under the lowest listed one with no antisite. For the Al interstitial, at the boundary: its route along [1-10] passes a form with an atom on another element's site, and such routes weren't sought systematically. For the Al interstitial, at the boundary: its highest hop along [1-10] moves 5 atoms at once, by 9.5 Å in all, in a cell only 8.9 Å wide, so its barrier may depend on that width.", "r²SCAN": 2.71, "PBEsol": 2.63, "RPBE": 2.44}, {"member": "the Ru interstitial", "r²SCAN": 0.39, "PBEsol": 0.39, "RPBE": 0.29}], "agreement": {"margin": 0.05, "all methods": {"on_each_member's_sign": {"agree": 8, "disagree": 0}, "on_each_pair's_order": {"agree": 26, "disagree": 0, "too_close_to_tell": 2}}, "PBEsol against r²SCAN": {"on_each_member's_sign": {"agree": 8, "disagree": 0}, "on_each_pair's_order": {"agree": 26, "disagree": 0, "too_close_to_tell": 2}, "mean_difference": -0.00875, "mean_absolute_difference_as_percent_of_the_mean_size": 3.6, "mean_absolute_difference_in_changes_between_members_as_percent_of_their_mean_size": 9.2}, "RPBE against r²SCAN": {"on_each_member's_sign": {"agree": 8, "disagree": 0}, "on_each_pair's_order": {"agree": 27, "disagree": 0, "too_close_to_tell": 1}, "mean_difference": -0.173, "mean_absolute_difference_as_percent_of_the_mean_size": 11.1, "mean_absolute_difference_in_changes_between_members_as_percent_of_their_mean_size": 9.6}}}, {"quantity": "segregation energy of the lowest state, in eV (negative where it's bound)", "methods_and_checks": [{"for": ["H as an interstitial", "B as an interstitial", "C as an interstitial", "N as an interstitial", "O as an interstitial", "F as an interstitial", "the Ru interstitial"], "about": "r²SCAN forms and saddles in the DFT code, from a learned potential's search, with the other methods as single points on those structures, scaled to their own lattices. They're at 0 K, with one defect in a small periodic cell. Each migration barrier counts from the lowest state in its own cell, so a boundary that binds the mover can have a higher one than the crystal and still carry more. A migration barrier leaves out the cost of forming the defect. Antisites weren't sought beside a guest, while one of the host's own defects stands for any small group that was found with that atom less or more. Too few measurements could be compared to pass or fail our migration barriers in conducting compounds. The mean error of r²SCAN was 1.56 eV for 3 loosely measured activation energies of guests in films of TiN (205% of their size, with all of ours too high). Such measurements disagree widely, and a film may have open gaps between its grains."}, {"for": ["the Al interstitial"], "about": "r²SCAN forms and saddles in the DFT code, from a learned potential's search, with the other methods as single points on those structures, scaled to their own lattices. They're at 0 K, with one defect in a small periodic cell. Each migration barrier counts from the lowest state in its own cell, so a boundary that binds the mover can have a higher one than the crystal and still carry more. A migration barrier leaves out the cost of forming the defect. Antisites weren't sought beside a guest, while one of the host's own defects stands for any small group that was found with that atom less or more. Too few measurements could be compared to pass or fail our migration barriers in conducting compounds. The mean error of r²SCAN was 1.56 eV for 3 loosely measured activation energies of guests in films of TiN (205% of their size, with all of ours too high). Such measurements disagree widely, and a film may have open gaps between its grains. The perfect crystal's energy, from which a segregation energy counts, is corrected to a cell of 432 sites, by r²SCAN's change there, in every method. "}], "members": [{"member": "H as an interstitial", "r²SCAN": -0.44, "PBEsol": -0.44, "RPBE": -0.39}, {"member": "B as an interstitial", "note": "For B as an interstitial, at the boundary: its lowest form also has Al of the clean cell over 0.7 Å from any site, as when the guest pushes an atom aside or takes its place.", "r²SCAN": -1.78, "PBEsol": -1.76, "RPBE": -1.57}, {"member": "C as an interstitial", "r²SCAN": -0.97, "PBEsol": -0.97, "RPBE": -0.87}, {"member": "N as an interstitial", "r²SCAN": -0.64, "PBEsol": -0.68, "RPBE": -0.65}, {"member": "O as an interstitial", "r²SCAN": -1.29, "PBEsol": -1.31, "RPBE": -1.28}, {"member": "F as an interstitial", "r²SCAN": -2.66, "PBEsol": -2.61, "RPBE": -2.5}, {"member": "the Al interstitial", "note": "In the perfect crystal its lowest form is Al on Ru and what that has displaced, which in r²SCAN is 0.44 eV under the lowest listed one with no antisite. For the Al interstitial, at the boundary: its route along [1-10] passes a form with an atom on another element's site, and such routes weren't sought systematically. For the Al interstitial, at the boundary: its highest hop along [1-10] moves 5 atoms at once, by 9.5 Å in all, in a cell only 8.9 Å wide, so its barrier may depend on that width. For the Al interstitial, in the perfect crystal: its lowest form has an atom on another element's site, and might come apart. For the Al interstitial, in the perfect crystal: its route in any direction passes a form with an atom on another element's site, and such routes weren't sought systematically.", "r²SCAN": -4.9, "PBEsol": -5.16, "RPBE": -4.68}, {"member": "the Ru interstitial", "r²SCAN": -4.04, "PBEsol": -4.35, "RPBE": -3.88}], "agreement": {"margin": 0.05, "all methods": {"on_each_member's_sign": {"agree": 8, "disagree": 0}, "on_each_pair's_order": {"agree": 28, "disagree": 0}}, "PBEsol against r²SCAN": {"on_each_member's_sign": {"agree": 8, "disagree": 0}, "on_each_pair's_order": {"agree": 28, "disagree": 0}, "mean_difference": -0.07, "mean_absolute_difference_as_percent_of_the_mean_size": 4.2, "mean_absolute_difference_in_changes_between_members_as_percent_of_their_mean_size": 7.5}, "RPBE against r²SCAN": {"on_each_member's_sign": {"agree": 8, "disagree": 0}, "on_each_pair's_order": {"agree": 28, "disagree": 0}, "mean_difference": 0.113, "mean_absolute_difference_as_percent_of_the_mean_size": 5.5, "mean_absolute_difference_in_changes_between_members_as_percent_of_their_mean_size": 5.6}}}, {"quantity": "migration barrier in the easiest direction less the perfect crystal's, in eV", "methods_and_checks": ["r²SCAN forms and saddles in the DFT code, from a learned potential's search, with the other methods as single points on those structures, scaled to their own lattices. They're at 0 K, with one defect in a small periodic cell. Each migration barrier counts from the lowest state in its own cell, so a boundary that binds the mover can have a higher one than the crystal and still carry more. A migration barrier leaves out the cost of forming the defect. Antisites weren't sought beside a guest, while one of the host's own defects stands for any small group that was found with that atom less or more. Too few measurements could be compared to pass or fail our migration barriers in conducting compounds. The mean error of r²SCAN was 1.56 eV for 3 loosely measured activation energies of guests in films of TiN (205% of their size, with all of ours too high). Such measurements disagree widely, and a film may have open gaps between its grains."], "members": [{"member": "H as an interstitial", "r²SCAN": 0.23, "PBEsol": 0.22, "RPBE": 0.17}, {"member": "B as an interstitial", "note": "For B as an interstitial, at the boundary: its lowest form also has Al of the clean cell over 0.7 Å from any site, as when the guest pushes an atom aside or takes its place.", "r²SCAN": 0.59, "PBEsol": 0.69, "RPBE": 0.47}, {"member": "C as an interstitial", "r²SCAN": -0.38, "PBEsol": -0.3, "RPBE": -0.37}, {"member": "N as an interstitial", "r²SCAN": -0.5, "PBEsol": -0.36, "RPBE": -0.37}, {"member": "O as an interstitial", "r²SCAN": 0.3, "PBEsol": 0.4, "RPBE": 0.37}, {"member": "F as an interstitial", "r²SCAN": 2.08, "PBEsol": 2.09, "RPBE": 1.98}, {"member": "the Al interstitial", "note": "In the perfect crystal its lowest form is Al on Ru and what that has displaced, which in r²SCAN is 0.44 eV under the lowest listed one with no antisite. For the Al interstitial, at the boundary: its route along [1-10] passes a form with an atom on another element's site, and such routes weren't sought systematically. For the Al interstitial, at the boundary: its highest hop along [1-10] moves 5 atoms at once, by 9.5 Å in all, in a cell only 8.9 Å wide, so its barrier may depend on that width. For the Al interstitial, in the perfect crystal: its lowest form has an atom on another element's site, and might come apart. For the Al interstitial, in the perfect crystal: its route in any direction passes a form with an atom on another element's site, and such routes weren't sought systematically.", "r²SCAN": 2.17, "PBEsol": 2.3, "RPBE": 2.06}, {"member": "the Ru interstitial", "r²SCAN": 0.32, "PBEsol": 0.32, "RPBE": 0.23}], "agreement": {"margin": 0.05, "all methods": {"on_each_member's_sign": {"agree": 8, "disagree": 0}, "on_each_pair's_order": {"agree": 26, "disagree": 0, "too_close_to_tell": 2}}, "PBEsol against r²SCAN": {"on_each_member's_sign": {"agree": 8, "disagree": 0}, "on_each_pair's_order": {"agree": 27, "disagree": 0, "too_close_to_tell": 1}, "mean_difference": 0.0687, "mean_absolute_difference_as_percent_of_the_mean_size": 8.7, "mean_absolute_difference_in_changes_between_members_as_percent_of_their_mean_size": 6.2}, "RPBE against r²SCAN": {"on_each_member's_sign": {"agree": 8, "disagree": 0}, "on_each_pair's_order": {"agree": 26, "disagree": 0, "too_close_to_tell": 2}, "mean_difference": -0.0337, "mean_absolute_difference_as_percent_of_the_mean_size": 10.5, "mean_absolute_difference_in_changes_between_members_as_percent_of_their_mean_size": 9.4}}}, {"quantity": "activation energy of that mover's dilute flux in the easiest direction less the perfect crystal's, in eV (with the segregation energy counted)", "methods_and_checks": [{"for": ["H as an interstitial", "B as an interstitial", "C as an interstitial", "N as an interstitial", "O as an interstitial", "F as an interstitial", "the Ru interstitial"], "about": "r²SCAN forms and saddles in the DFT code, from a learned potential's search, with the other methods as single points on those structures, scaled to their own lattices. They're at 0 K, with one defect in a small periodic cell. Each migration barrier counts from the lowest state in its own cell, so a boundary that binds the mover can have a higher one than the crystal and still carry more. A migration barrier leaves out the cost of forming the defect. Antisites weren't sought beside a guest, while one of the host's own defects stands for any small group that was found with that atom less or more. Too few measurements could be compared to pass or fail our migration barriers in conducting compounds. The mean error of r²SCAN was 1.56 eV for 3 loosely measured activation energies of guests in films of TiN (205% of their size, with all of ours too high). Such measurements disagree widely, and a film may have open gaps between its grains."}, {"for": ["the Al interstitial"], "about": "r²SCAN forms and saddles in the DFT code, from a learned potential's search, with the other methods as single points on those structures, scaled to their own lattices. They're at 0 K, with one defect in a small periodic cell. Each migration barrier counts from the lowest state in its own cell, so a boundary that binds the mover can have a higher one than the crystal and still carry more. A migration barrier leaves out the cost of forming the defect. Antisites weren't sought beside a guest, while one of the host's own defects stands for any small group that was found with that atom less or more. Too few measurements could be compared to pass or fail our migration barriers in conducting compounds. The mean error of r²SCAN was 1.56 eV for 3 loosely measured activation energies of guests in films of TiN (205% of their size, with all of ours too high). Such measurements disagree widely, and a film may have open gaps between its grains. The perfect crystal's energy, from which a segregation energy counts, is corrected to a cell of 432 sites, by r²SCAN's change there, in every method. "}], "members": [{"member": "H as an interstitial", "r²SCAN": -0.22, "PBEsol": -0.22, "RPBE": -0.23}, {"member": "B as an interstitial", "note": "For B as an interstitial, at the boundary: its lowest form also has Al of the clean cell over 0.7 Å from any site, as when the guest pushes an atom aside or takes its place.", "r²SCAN": -1.19, "PBEsol": -1.07, "RPBE": -1.1}, {"member": "C as an interstitial", "r²SCAN": -1.35, "PBEsol": -1.27, "RPBE": -1.24}, {"member": "N as an interstitial", "r²SCAN": -1.14, "PBEsol": -1.04, "RPBE": -1.02}, {"member": "O as an interstitial", "r²SCAN": -0.99, "PBEsol": -0.91, "RPBE": -0.91}, {"member": "F as an interstitial", "r²SCAN": -0.58, "PBEsol": -0.51, "RPBE": -0.52}, {"member": "the Al interstitial", "note": "In the perfect crystal its lowest form is Al on Ru and what that has displaced, which in r²SCAN is 0.44 eV under the lowest listed one with no antisite. For the Al interstitial, at the boundary: its route along [1-10] passes a form with an atom on another element's site, and such routes weren't sought systematically. For the Al interstitial, at the boundary: its highest hop along [1-10] moves 5 atoms at once, by 9.5 Å in all, in a cell only 8.9 Å wide, so its barrier may depend on that width. For the Al interstitial, in the perfect crystal: its lowest form has an atom on another element's site, and might come apart. For the Al interstitial, in the perfect crystal: its route in any direction passes a form with an atom on another element's site, and such routes weren't sought systematically.", "r²SCAN": -2.72, "PBEsol": -2.87, "RPBE": -2.62}, {"member": "the Ru interstitial", "r²SCAN": -3.72, "PBEsol": -4.03, "RPBE": -3.66}], "agreement": {"margin": 0.05, "all methods": {"on_each_member's_sign": {"agree": 8, "disagree": 0}, "on_each_pair's_order": {"agree": 27, "disagree": 0, "too_close_to_tell": 1}}, "PBEsol against r²SCAN": {"on_each_member's_sign": {"agree": 8, "disagree": 0}, "on_each_pair's_order": {"agree": 27, "disagree": 0, "too_close_to_tell": 1}, "mean_difference": -0.00125, "mean_absolute_difference_as_percent_of_the_mean_size": 7.6, "mean_absolute_difference_in_changes_between_members_as_percent_of_their_mean_size": 12.4}, "RPBE against r²SCAN": {"on_each_member's_sign": {"agree": 8, "disagree": 0}, "on_each_pair's_order": {"agree": 27, "disagree": 0, "too_close_to_tell": 1}, "mean_difference": 0.0762, "mean_absolute_difference_as_percent_of_the_mean_size": 5.3, "mean_absolute_difference_in_changes_between_members_as_percent_of_their_mean_size": 3.6}}}]}